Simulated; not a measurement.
{"material": "Fm-3m PtIn₂(111) on P6₃/mmc GaSe(0001)", "family": "metals on semiconductors and insulators", "design": {"substrate": "GaSe P6_3/mmc", "film": "PtIn2", "fit": 1}, "method": "One abrupt interface between two stoichiometric slabs in vacuum, at 0 K, with the film strained to the substrate. Indices are on the axes of each space group's standard setting. Each crystal was relaxed beforehand in r²SCAN+rVV10 in VASP. The learned potential PET-MAD ranked its faces and endings, and with D3 chose the arrangement, and but for magnetic metals and some other magnets set the film's thinning and inner displacements and each slab's far face, which DFT holds as they are. r²SCAN+rVV10 in our DFT code (PAW, 480 eV, dipole correction) relaxed up to 6 Å on each side of the interface, and the same atoms of each slab alone, for up to three pairs of endings. The values are those of the pair with the highest work of separation less the cost of its two cuts, which is the potential's less what the bare slabs gain in DFT. Band edges are those of the unstrained bulk crystals in HSE06, plus any spin–orbit shift from r²SCAN in VASP, lined up by the atoms' potentials in each slab's middle, and followed to the interface along any field there.", "check_against_measurements": {"summary": "The barriers were compared with published measurements on 249 pairs, whatever face was measured and with a pair's two barriers related by its measured gap, and were 0.45 eV off for electrons and 0.53 for holes (root mean square), with the largest misses on wide gaps. Their differences between two substrates under one metal beat predicting none, though for electrons only narrowly without the gaps of over 5 eV, but those between two metals on one substrate didn't: they were 0.44 eV off against 0.38, though 70% of those measured at 0.2 eV or more had the right sign. The works were compared with those of 62 pairs, mostly from liquid drops on ceramics or glass and then raised by 28% (the median by which the solid metals' calculated surface energies exceed their liquids' measured surface tensions), and were 0.76 J/m² too high on average, most of all on nitrides, SiC and diamond, and their differences were worse than predicting none (1.04 against 0.54 J/m²). The dipole is unchecked. Where two metals' barriers were calculated to differ by 0.65 eV or more, the measured difference was typically a third of that, so a ranking of metals is the calculation's, and may not hold in real contacts. The 25 electron barriers that were calculated at 0.6 eV or less, with 1.5 eV or more for holes, were 0.5 eV too low on average. About a fifth of the library was added after this comparison: most of its magnets, ordered alloys and semimetals, every crystal of over 24 atoms, and those with Pr, Nd or a noble gas. Eleven electron barriers with those metals, seven of them Cr's, were then 0.77 eV off, or 0.43 without Cr on BN, which was 2.2 eV too low. Three more were stopped unfinished.", "properties": {"electron barrier": {"bar": "missed, with an error in a change of substrate of 0.63 eV, against a bar of 0.40 and 1.31 for predicting no change", "least_change_taken_as_resolved": "0.65 eV"}, "hole barrier": {"bar": "missed, with an error in a change of substrate of 0.80 eV, against a bar of 0.40 and 1.71 for predicting no change", "least_change_taken_as_resolved": "0.8 eV"}}, "failed": {"a barrier's change between two metals on one substrate": "an error of 0.44 eV, against a bar of 0.40 and 0.38 for predicting no change", "work of separation": "an error in a change of 1.04 J/m², against a bar of 0.45 and 0.54 for predicting no change"}}, "known_limit": "Against measurements of liquid metals on crystals with a gap, this method's works of separation did worse than predicting no change. They are those of ideal, clean faces, and can be many times the measured ones, above all on diamond, SiC and nitrides.", "warnings": ["Nothing tests how far the two crystals would react in time, or whether this interface could be grown. Other faces, endings or oxygen contents can give very different values."], "substrate": {"formula": "GaSe", "space_group": "P6_3/mmc", "lattice_lengths_A": [3.757, 3.757, 16.024], "face": "(0001)", "cells_in_the_ending": 1, "outer_planes_before_relaxing": "Se, Ga at 1.2 Å", "on_the_relaxed_bare_face": "each element's outermost atom lies at a depth of 0.0 Å for Se and 1.2 Å for Ga", "hse06_gap_eV": 1.79, "r2scan_rvv10_gap_without_spin_orbit_coupling_eV": 1.41, "spin_orbit_coupling_included": true, "bare_ionisation_energy_eV": 5.44, "bare_electron_affinity_eV": 3.64}, "film": {"formula": "PtIn2", "space_group": "Fm-3m", "lattice_lengths_A": [6.387, 6.387, 6.387], "face": "(111)", "cells_in_the_ending": 1, "outer_planes_before_relaxing": "In, Pt at 0.9 Å, In at 1.8 Å", "on_the_relaxed_bare_face": "each element's outermost atom lies at a depth of 0.0 Å for In and 1.1 Å for Pt", "note": "The lattice lengths are the unstrained crystal's, and the bare levels the strained film's.", "bare_work_function_eV": 4.12}, "fit": "3 cells of PtIn₂(111) on 4 of GaSe(0001), with [11-2] along [11-20], in 48.9 Å² and 84 atoms; the film is strained by −3.9% and −3.9% in the plane and +5.4% along its normal", "values": {"electron_barrier_eV": 0.41, "hole_barrier_eV": 1.38, "work_of_separation_J_per_m2": 0.32, "shortest_distance_across_A": 3.12, "interface_dipole_eV": 0.06}, "standard_errors": {}, "definitions": {"electron_barrier_eV": "The substrate's conduction edge less the Fermi level.", "hole_barrier_eV": "The Fermi level less the substrate's valence edge.", "work_of_separation_J_per_m2": "The energy to part the interface into two relaxed slabs, with the film still strained.", "shortest_distance_across_A": "The shortest distance between an atom of the substrate and one of the film.", "interface_dipole_eV": "How far joining raises the film's levels against the substrate's, from where a common vacuum level puts them."}, "search": ["the learned potential PET-MAD, with D3's dispersion, relaxed 32 placings, and has a work of separation of 0.41 J/m² for this one", "GaSe ends, before relaxing and in one cell of its face, in Se, Ga at 1.2 Å", "PtIn₂ ends, before relaxing and in one cell of its face, in In, Pt at 0.9 Å, In at 1.8 Å"], "other_endings": [], "bonding": "shortest distance across 3.12 Å (In–Se, the film's atom first); contacts within 1.17 times their covalent radii and 0.7 Å of both atoms' shortest: none", "structure": {"cell_A": [[7.515, 0.0, 0.0], [-3.757, 6.508, 0.0], [0.0, 0.0, 51.2]], "symbols": "Se Ga Ga Se Se Ga Ga Se Se Ga Ga Se Se Ga Ga Se Se Ga Ga Se Se Ga Ga Se Se Ga Ga Se Se Ga Ga Se Se Ga Ga Se Se Ga Ga Se Se Ga Ga Se Se Ga Ga Se In Pt In In Pt In In Pt In In Pt In In Pt In In Pt In In Pt In In Pt In In Pt In In Pt In In Pt In In Pt In", "substrate_atoms": 48, "positions_from_the_learned_potential_A": [[-0.0, 2.17, 6.9], [1.88, 1.09, 8.06], [1.88, 1.08, 10.5], [0.0, 2.17, 11.66], [1.88, 1.08, 14.92], [0.0, 2.17, 16.08], [0.0, 2.17, 18.52], [1.88, 1.08, 19.68], [0.0, 2.17, 22.94], [1.87, 1.08, 24.09], [1.85, 1.07, 26.53], [0.01, 2.17, 27.76], [-1.88, 5.43, 6.9], [-0.0, 4.34, 8.06], [0.0, 4.34, 10.5], [-1.88, 5.42, 11.66], [0.0, 4.34, 14.92], [-1.88, 5.42, 16.08], [-1.88, 5.42, 18.52], [0.0, 4.34, 19.68], [-1.88, 5.42, 22.94], [0.0, 4.34, 24.08], [0.01, 4.32, 26.53], [-1.87, 5.41, 27.72], [3.76, 2.17, 6.9], [5.63, 1.09, 8.06], [5.64, 1.08, 10.5], [3.76, 2.17, 11.66], [5.64, 1.08, 14.92], [3.76, 2.17, 16.08], [3.76, 2.17, 18.52], [5.64, 1.08, 19.68], [3.76, 2.17, 22.94], [5.64, 1.09, 24.09], [5.68, 1.07, 26.54], [3.75, 2.16, 27.68], [1.88, 5.43, 6.9], [3.76, 4.34, 8.06], [3.76, 4.34, 10.5], [1.88, 5.42, 11.66], [3.76, 4.34, 14.92], [1.88, 5.42, 16.08], [1.88, 5.42, 18.52], [3.76, 4.34, 19.68], [1.88, 5.42, 22.94], [3.76, 4.34, 24.08], [3.76, 4.36, 26.53], [1.88, 5.42, 27.73], [0.7, 2.35, 44.3], [1.95, 4.52, 43.32], [-0.56, 4.52, 42.24], [1.95, 4.52, 40.48], [-0.56, 4.52, 39.43], [0.69, 2.35, 38.38], [-0.56, 4.52, 36.6], [0.69, 2.35, 35.55], [1.95, 4.52, 34.51], [0.69, 2.35, 32.74], [1.95, 4.51, 31.65], [-0.57, 4.51, 30.63], [4.46, 4.52, 44.3], [1.95, 0.18, 43.32], [6.96, 0.18, 42.24], [1.95, 0.18, 40.48], [6.96, 0.18, 39.43], [4.45, 4.52, 38.38], [6.96, 0.18, 36.6], [4.45, 4.52, 35.55], [1.95, 0.18, 34.51], [4.45, 4.52, 32.73], [1.95, 0.18, 31.67], [6.96, 0.19, 30.62], [4.46, 0.18, 44.3], [5.71, 2.35, 43.32], [3.2, 2.35, 42.24], [5.71, 2.35, 40.48], [3.2, 2.35, 39.43], [4.45, 0.18, 38.38], [3.2, 2.35, 36.6], [4.45, 0.18, 35.55], [5.7, 2.35, 34.51], [4.46, 0.17, 32.73], [5.7, 2.35, 31.67], [3.2, 2.34, 30.62]], "relaxed_positions_A": [[-0.0, 2.17, 6.9], [1.88, 1.09, 8.06], [1.88, 1.08, 10.5], [0.0, 2.17, 11.66], [1.88, 1.08, 14.92], [0.0, 2.17, 16.08], [0.0, 2.17, 18.52], [1.88, 1.08, 19.68], [0.0, 2.17, 22.94], [1.88, 1.08, 24.09], [1.86, 1.08, 26.52], [0.0, 2.17, 27.7], [-1.88, 5.43, 6.9], [-0.0, 4.34, 8.06], [0.0, 4.34, 10.5], [-1.88, 5.42, 11.66], [0.0, 4.34, 14.92], [-1.88, 5.42, 16.08], [-1.88, 5.42, 18.52], [0.0, 4.34, 19.68], [-1.88, 5.42, 22.94], [0.0, 4.34, 24.09], [0.0, 4.33, 26.51], [-1.88, 5.41, 27.68], [3.76, 2.17, 6.9], [5.63, 1.09, 8.06], [5.64, 1.08, 10.5], [3.76, 2.17, 11.66], [5.64, 1.08, 14.92], [3.76, 2.17, 16.08], [3.76, 2.17, 18.52], [5.64, 1.08, 19.68], [3.76, 2.17, 22.94], [5.64, 1.09, 24.09], [5.66, 1.08, 26.52], [3.75, 2.17, 27.65], [1.88, 5.43, 6.9], [3.76, 4.34, 8.06], [3.76, 4.34, 10.5], [1.88, 5.42, 11.66], [3.76, 4.34, 14.92], [1.88, 5.42, 16.08], [1.88, 5.42, 18.52], [3.76, 4.34, 19.68], [1.88, 5.42, 22.94], [3.76, 4.34, 24.09], [3.75, 4.35, 26.51], [1.88, 5.43, 27.69], [0.7, 2.35, 44.33], [1.95, 4.52, 43.35], [-0.55, 4.52, 42.27], [1.95, 4.52, 40.51], [-0.56, 4.52, 39.46], [0.69, 2.35, 38.41], [-0.56, 4.52, 36.63], [0.7, 2.35, 35.61], [1.95, 4.52, 34.56], [0.69, 2.35, 32.8], [1.95, 4.51, 31.76], [-0.57, 4.51, 30.72], [4.46, 4.52, 44.33], [1.95, 0.18, 43.35], [6.96, 0.18, 42.27], [1.95, 0.18, 40.51], [6.96, 0.18, 39.46], [4.45, 4.52, 38.41], [6.96, 0.18, 36.63], [4.45, 4.52, 35.61], [1.95, 0.18, 34.56], [4.45, 4.52, 32.79], [1.95, 0.18, 31.78], [6.97, 0.2, 30.71], [4.46, 0.18, 44.33], [5.71, 2.35, 43.35], [3.2, 2.35, 42.27], [5.71, 2.35, 40.51], [3.2, 2.35, 39.46], [4.45, 0.18, 38.41], [3.2, 2.35, 36.63], [4.45, 0.18, 35.61], [5.7, 2.35, 34.57], [4.45, 0.17, 32.79], [5.7, 2.34, 31.78], [3.2, 2.34, 30.72]], "largest_force_eV_per_A": 0.014}, "run_times": ["structure search with the learned potential PET-MAD and D3 (84 atoms): 96 s on 16 vCPUs (AMD EPYC).", "r²SCAN+rVV10 potentials and edges of a bulk crystal in our DFT code (8 atoms): 7 s on 16 vCPUs (Intel Xeon).", "HSE06 band edges of a bulk crystal in our DFT code (8 atoms): 7 s on 16 vCPUs (AMD EPYC).", "r²SCAN+rVV10 relaxation of a slab in our DFT code, 3 runs (36 to 84 atoms): 58 to 455 s each on 16 vCPUs (AMD EPYC, Intel Xeon).", "r²SCAN+rVV10 single point of a slab in our DFT code, 3 runs (36 to 84 atoms): 42 to 254 s each on 16 vCPUs (AMD EPYC, Intel Xeon)."]}